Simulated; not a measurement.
{"material": "R32 Ga₇Te₁₀(01-12) on P4₂/mcm AgTaF₆(001)", "family": "junctions of semiconductors and insulators", "design": {"substrate": "AgTaF6", "film": "Ga7Te10", "fit": 1}, "method": "One abrupt interface between two stoichiometric slabs in vacuum, at 0 K, with the film strained to the substrate. Indices are on the axes of each space group's standard setting. Each crystal was relaxed beforehand in r²SCAN+rVV10 in VASP. The learned potential PET-MAD ranked its faces and endings, and with D3 chose the arrangement, and but for magnetic metals and some other magnets set the film's thinning and inner displacements and each slab's far face, which DFT holds as they are. r²SCAN+rVV10 in our DFT code (PAW, 480 eV, dipole correction) relaxed up to 6 Å on each side of the interface, and the same atoms of each slab alone, for up to three pairs of endings. The values are those of the pair with the highest work of separation less the cost of its two cuts, which is the potential's less what the bare slabs gain in DFT. Band edges are those of the unstrained bulk crystals in HSE06, plus any spin–orbit shift from r²SCAN in VASP, lined up by the atoms' potentials in each slab's middle, and followed to the interface along any field there.", "check_against_measurements": {"summary": "The valence offsets were compared with published measurements on 103 pairs, whatever face was measured, and the conduction offsets on 40, many of them derived from measured gaps. They were 0.91 and 0.93 eV off (root mean square). Half of the valence offsets were within 0.38 eV, but 19 missed by over 1 eV, and the worst by 3.9 eV. Sorted afterwards, those with a face that is said to be made neutral by a partly filled plane, or with a warning of a field, did no better than predicting no change, and those with a gap of over 6 eV were about 1.2 eV off. The work and the dipole are unchecked. About a fifth of the library was added after this comparison: most of its magnets, ordered alloys and semimetals, every crystal of over 24 atoms, and those with Pr, Nd or a noble gas.", "properties": {"valence offset": {"bar": "missed, with a mean error in a change of 0.92 eV, against a bar of 0.35 and 1.76 for predicting no change", "least_change_taken_as_resolved": "0.95 eV"}, "conduction offset": {"bar": "missed, with a mean error in a change of 0.70 eV, against a bar of 0.35 and 1.42 for predicting no change", "least_change_taken_as_resolved": "0.95 eV"}}}, "warnings": ["Only those faces of Ga₇Te₁₀ that have small cells were tried, so it may have one of lower energy.", "Nothing tests how far the two crystals would react in time, or whether this interface could be grown. Other faces, endings or oxygen contents can give very different values."], "caution": "Some of these results are doubtful; see the notes after them.", "substrate": {"formula": "AgTaF6", "space_group": "P4_2/mcm", "lattice_lengths_A": [4.951, 4.951, 9.277], "face": "(001)", "cells_in_the_ending": 2, "outer_planes_before_relaxing": "Ag, F₄ at 1.0 Å, Ta₂F₄ at 2.3 Å", "on_the_relaxed_bare_face": "each element's outermost atom lies at a depth of 0.0 Å for F, 0.2 Å for Ag and 1.5 Å for Ta", "hse06_gap_eV": 5.2, "r2scan_rvv10_gap_without_spin_orbit_coupling_eV": 3.81, "spin_orbit_coupling_included": true, "bare_ionisation_energy_eV": 8.19, "bare_electron_affinity_eV": 2.99}, "film": {"formula": "Ga7Te10", "space_group": "R32", "lattice_lengths_A": [14.383, 14.383, 17.891], "face": "(01-12)", "cells_in_the_ending": 1, "outer_planes_before_relaxing": "Te, Ga₂Te at 0.7 Å, GaTe at 1.1 Å, Te₂ at 1.6 Å (the cut goes through a plane of Te₂, and leaves it partly filled, with Te)", "on_the_relaxed_bare_face": "each element's outermost atom lies at a depth of 0.0 Å for Te and 1.3 Å for Ga", "note": "The lattice lengths are the unstrained crystal's, and the bare levels the strained film's.", "hse06_gap_eV": 1.49, "r2scan_rvv10_gap_without_spin_orbit_coupling_eV": 1.15, "spin_orbit_coupling_included": true, "bare_ionisation_energy_eV": 5.51, "bare_electron_affinity_eV": 4.03}, "fit": "1 cell of Ga₇Te₁₀(01-12) on 6 of AgTaF₆(001), with [01-1-1] along [010], in 147.1 Å² and 328 atoms; the film is strained by +3.3% and −3.1% in the plane and +0.4% along its normal", "values": {"valence_offset_eV": 2.4, "conduction_offset_eV": -1.31, "work_of_separation_J_per_m2": 0.63, "shortest_distance_across_A": 1.94, "interface_dipole_eV": -0.28, "alignment": "straddling (type I), with the lower conduction edge in Ga₇Te₁₀ and the higher valence edge in Ga₇Te₁₀"}, "standard_errors": {"valence_offset_eV": 0.11, "conduction_offset_eV": 0.11, "interface_dipole_eV": 0.11}, "definitions": {"valence_offset_eV": "The film's valence edge less the substrate's.", "conduction_offset_eV": "The film's conduction edge less the substrate's.", "work_of_separation_J_per_m2": "The energy to part the interface into two relaxed slabs, with the film still strained.", "shortest_distance_across_A": "The shortest distance between an atom of the substrate and one of the film.", "interface_dipole_eV": "How far joining raises the film's levels against the substrate's, from where a common vacuum level puts them.", "standard_errors": "Rough allowances for tied endings, a field in a slab, charge in r²SCAN's bands or a semimetal's gap on the k-mesh. They aren't statistical, and leave out the method's own error."}, "search": ["the learned potential PET-MAD, with D3's dispersion, relaxed 32 placings, and has a work of separation of 0.56 J/m² for this one", "AgTaF₆(001) is made neutral by a partly filled outer plane, and ends, before relaxing and in 2 cells of its face, in Ag, F₄ at 1.0 Å, Ta₂F₄ at 2.3 Å", "Ga₇Te₁₀ ends, before relaxing and in one cell of its face, in Te, Ga₂Te at 0.7 Å, GaTe at 1.1 Å, Te₂ at 1.6 Å (the cut goes through a plane of Te₂, and leaves it partly filled, with Te)", "Ga₇Te₁₀ is chiral, and the search may have laid it in either hand"], "other_endings": [], "bonding": "shortest distance across 1.94 Å (Ga–F, the film's atom first); contacts within 1.17 times their covalent radii and 0.7 Å of both atoms' shortest: Ga–F 1.4 per nm² at 1.94–2.01 Å, Ga–Ag 1.4 per nm² at 2.44–2.55 Å, Te–Ag 2.0 per nm² at 2.65–3.25 Å", "structure": {"cell_A": [[0.0, 9.902, 0.0], [-14.853, 0.0, 0.0], [0.0, 0.0, 60.48]], "symbols": "Ag F F F F Ta F F Ta F F F F F F Ag Ag F F F F Ta F F Ta F F F F F F Ag Ag F F F F Ta F F Ta F F F F F F Ag Ag F F F F Ta F F Ta F F F F F F Ag Ag F F F F Ta F F Ta F F F F F F Ag Ag F F F F Ta F F Ta F F F F F F Ag Ag F F F F Ta F F Ta F F F F F F Ag Ag F F F F Ta F F Ta F F F F F F Ag Ag F F F F Ta F F Ta F F F F F F Ag Ag F F F F Ta F F Ta F F F F F F Ag Ag F F F F Ta F F Ta F F F F F F Ag Ag F F F F Ta F F Ta F F F F F F Ag Te Ga Ga Te Ga Te Te Te Te Ga Te Te Te Ga Te Ga Ga Ga Ga Te Ga Te Te Te Ga Te Te Te Te Ga Te Ga Ga Te Te Ga Ga Te Ga Te Te Te Te Ga Te Te Te Ga Te Ga Ga Ga Ga Te Ga Te Te Te Ga Te Te Te Te Ga Te Ga Ga Te Te Ga Ga Te Ga Te Te Te Te Ga Te Te Te Ga Te Ga Ga Ga Ga Te Ga Te Te Te Ga Te Te Te Te Ga Te Ga Ga Te Te Ga Ga Te Ga Te Te Te Te Ga Te Te Te Ga Te Ga Ga Ga Ga Te Ga Te Te Te Ga Te Te Te Te Ga Te Ga Ga Te", "substrate_atoms": 192, "positions_from_the_learned_potential_A": [[-9.91, 9.87, 6.73], [-6.46, 8.21, 6.69], [-8.35, 6.42, 6.79], [-6.52, 3.41, 6.8], [-8.39, 1.6, 6.72], [-7.33, 7.23, 8.13], [-8.6, 8.68, 8.29], [-5.97, 5.93, 8.21], [-7.52, 2.61, 8.15], [-8.89, 3.9, 8.23], [-6.23, 1.17, 8.32], [-8.27, 6.36, 9.52], [-6.28, 8.28, 9.36], [-8.56, 1.55, 9.39], [-6.58, 3.49, 9.53], [-9.93, 9.88, 10.54], [-9.92, 4.94, 10.51], [-8.39, 8.39, 11.5], [-6.47, 6.47, 11.5], [-8.39, 3.44, 11.5], [-6.47, 1.52, 11.5], [-7.43, 7.43, 12.84], [-6.07, 8.78, 12.84], [-8.78, 6.07, 12.84], [-7.43, 2.48, 12.84], [-6.07, 3.83, 12.84], [-8.78, 1.12, 12.84], [-6.47, 6.47, 14.18], [-8.39, 8.39, 14.18], [-6.47, 1.52, 14.18], [-8.39, 3.44, 14.18], [-9.9, 0.0, 15.16], [-9.9, 4.95, 15.16], [-6.47, 8.39, 16.14], [-8.39, 6.47, 16.14], [-6.47, 3.44, 16.14], [-8.39, 1.52, 16.14], [-7.43, 7.43, 17.48], [-8.78, 8.78, 17.48], [-6.07, 6.07, 17.48], [-7.43, 2.48, 17.48], [-8.78, 3.83, 17.48], [-6.07, 1.12, 17.48], [-8.4, 6.41, 18.77], [-6.52, 8.38, 18.86], [-8.29, 1.57, 18.93], [-6.41, 3.46, 18.74], [-9.9, 0.05, 19.58], [-9.94, 5.05, 19.85], [-8.68, 8.24, 20.6], [-6.55, 6.43, 20.75], [-8.02, 3.73, 20.8], [-5.99, 1.9, 20.85], [-7.55, 7.52, 21.95], [-6.31, 8.94, 21.72], [-8.81, 6.08, 22.13], [-7.23, 2.58, 22.1], [-6.02, 4.06, 22.5], [-8.49, 1.22, 21.75], [-6.52, 6.81, 23.41], [-8.53, 8.5, 23.24], [-6.38, 1.67, 23.51], [-8.42, 3.37, 23.42], [-8.71, 5.27, 24.61], [-4.96, 9.87, 6.73], [-1.51, 8.21, 6.69], [-3.39, 6.42, 6.79], [-1.57, 3.41, 6.8], [-3.44, 1.6, 6.72], [-2.38, 7.23, 8.13], [-3.65, 8.68, 8.29], [-1.02, 5.93, 8.21], [-2.57, 2.61, 8.15], [-3.94, 3.9, 8.23], [-1.28, 1.17, 8.32], [-3.32, 6.36, 9.52], [-1.33, 8.28, 9.36], [-3.6, 1.55, 9.39], [-1.63, 3.49, 9.53], [-4.98, 9.88, 10.54], [-4.97, 4.94, 10.51], [-3.44, 8.39, 11.5], [-1.52, 6.47, 11.5], [-3.44, 3.44, 11.5], [-1.52, 1.52, 11.5], [-2.48, 7.43, 12.84], [-1.12, 8.78, 12.84], [-3.83, 6.07, 12.84], [-2.48, 2.48, 12.84], [-1.12, 3.83, 12.84], [-3.83, 1.12, 12.84], [-1.52, 6.47, 14.18], [-3.44, 8.39, 14.18], [-1.52, 1.52, 14.18], [-3.44, 3.44, 14.18], [-4.95, 0.0, 15.16], [-4.95, 4.95, 15.16], [-1.52, 8.39, 16.14], [-3.44, 6.47, 16.14], [-1.52, 3.44, 16.14], [-3.44, 1.52, 16.14], [-2.48, 7.43, 17.48], [-3.83, 8.78, 17.48], [-1.12, 6.07, 17.48], [-2.48, 2.48, 17.48], [-3.83, 3.83, 17.48], [-1.12, 1.12, 17.48], [-3.43, 6.49, 18.85], [-1.56, 8.37, 18.86], [-3.4, 1.51, 18.84], [-1.52, 3.43, 18.84], [-5.0, 0.04, 19.69], [-4.88, 4.84, 19.83], [-3.55, 8.44, 20.95], [-1.54, 6.59, 20.95], [-3.51, 3.22, 20.96], [-1.39, 1.38, 20.94], [-2.69, 7.32, 22.21], [-1.49, 8.69, 22.71], [-4.03, 5.99, 21.94], [-2.31, 2.43, 22.24], [-1.12, 3.87, 21.84], [-3.54, 1.01, 22.47], [-2.04, 6.27, 23.64], [-3.99, 8.1, 23.58], [-1.17, 1.81, 23.62], [-3.21, 3.45, 23.6], [-4.97, 4.86, 24.41], [-0.01, 9.87, 6.73], [-11.41, 8.21, 6.69], [-13.3, 6.42, 6.79], [-11.48, 3.41, 6.8], [-13.34, 1.6, 6.72], [-12.28, 7.23, 8.13], [-13.56, 8.68, 8.29], [-10.92, 5.93, 8.21], [-12.48, 2.61, 8.15], [-13.84, 3.9, 8.23], [-11.18, 1.17, 8.32], [-13.22, 6.36, 9.52], [-11.23, 8.28, 9.36], [-13.51, 1.55, 9.39], [-11.53, 3.49, 9.53], [-0.03, 9.88, 10.54], [-0.01, 4.94, 10.51], [-13.34, 8.39, 11.5], [-11.42, 6.47, 11.5], [-13.34, 3.44, 11.5], [-11.42, 1.52, 11.5], [-12.38, 7.43, 12.84], [-11.02, 8.78, 12.84], [-13.73, 6.07, 12.84], [-12.38, 2.48, 12.84], [-11.02, 3.83, 12.84], [-13.73, 1.12, 12.84], [-11.42, 6.47, 14.18], [-13.34, 8.39, 14.18], [-11.42, 1.52, 14.18], [-13.34, 3.44, 14.18], [0.0, 0.0, 15.16], [0.0, 4.95, 15.16], [-11.42, 8.39, 16.14], [-13.34, 6.47, 16.14], [-11.42, 3.44, 16.14], [-13.34, 1.52, 16.14], [-12.38, 7.43, 17.48], [-13.73, 8.78, 17.48], [-11.02, 6.07, 17.48], [-12.38, 2.48, 17.48], [-13.73, 3.83, 17.48], [-11.02, 1.12, 17.48], [-13.36, 6.46, 18.81], [-11.49, 8.35, 18.9], [-13.33, 1.56, 18.86], [-11.43, 3.38, 18.88], [-14.8, 9.84, 19.67], [-14.74, 4.85, 19.93], [-13.67, 8.29, 21.09], [-11.66, 6.35, 21.01], [-13.22, 3.38, 21.29], [-11.57, 1.2, 20.89], [-12.62, 7.29, 22.36], [-11.37, 8.69, 22.3], [-13.95, 5.93, 22.23], [-11.95, 2.38, 22.28], [-10.65, 3.67, 21.8], [-13.37, 1.36, 22.99], [-11.65, 6.37, 23.71], [-13.65, 8.1, 23.79], [-10.78, 1.58, 23.52], [-12.29, 3.63, 23.9], [-0.64, 8.25, 25.23], [-1.01, 6.18, 53.79], [-4.85, 5.8, 52.7], [-12.57, 1.45, 53.08], [-7.07, 4.55, 53.12], [-8.92, 6.22, 52.28], [-2.73, 4.21, 52.81], [-11.21, 5.42, 52.83], [-9.57, 1.48, 52.41], [-4.46, 8.23, 52.43], [-1.9, 7.92, 52.02], [-1.3, 0.55, 51.62], [-12.5, 8.77, 51.46], [-5.36, 1.61, 51.33], [-10.71, 3.43, 51.16], [-8.18, 7.99, 50.6], [-6.6, 3.7, 50.5], [-10.25, 9.74, 50.48], [-2.67, 4.85, 50.17], [-13.89, 0.57, 50.11], [-0.77, 6.6, 49.98], [-3.3, 1.02, 49.85], [-13.2, 3.08, 50.37], [-5.11, 5.61, 49.34], [-8.89, 3.86, 49.2], [-9.14, 6.46, 48.59], [-11.79, 6.42, 48.59], [-2.15, 2.95, 48.46], [-3.78, 8.92, 48.17], [-10.16, 0.56, 47.98], [-1.37, 7.86, 47.73], [-14.41, 9.83, 47.58], [-4.38, 3.93, 47.34], [-11.98, 8.78, 47.34], [-7.53, 7.18, 46.73], [-6.19, 2.25, 46.7], [-11.94, 5.51, 46.1], [-4.4, 0.52, 46.08], [-14.39, 4.48, 45.86], [-1.32, 6.47, 45.7], [-10.11, 3.85, 45.47], [-3.74, 5.41, 45.25], [-2.15, 1.47, 44.98], [-11.75, 7.86, 44.85], [-9.07, 7.89, 44.79], [-8.79, 0.57, 44.24], [-5.08, 8.78, 44.1], [-13.13, 1.23, 43.7], [-3.4, 3.34, 43.6], [-0.76, 7.77, 43.43], [-13.97, 3.64, 43.35], [-2.69, 9.55, 43.11], [-10.11, 4.67, 43.04], [-6.53, 0.66, 42.78], [-8.2, 6.46, 42.7], [-10.83, 0.97, 42.53], [-5.7, 3.08, 42.44], [-12.49, 5.44, 42.05], [-1.36, 3.75, 41.89], [-1.66, 6.33, 41.36], [-4.33, 6.34, 41.29], [-9.58, 2.85, 41.17], [-11.2, 8.81, 40.87], [-2.74, 0.46, 40.68], [-8.79, 7.75, 40.43], [-6.98, 9.73, 40.28], [-11.8, 3.82, 40.04], [-4.55, 8.68, 40.04], [-0.1, 7.08, 39.43], [-13.62, 2.14, 39.4], [-4.52, 5.41, 38.8], [-11.83, 0.42, 38.78], [-6.96, 4.38, 38.56], [-8.74, 6.37, 38.4], [-2.68, 3.74, 38.17], [-11.16, 5.31, 37.95], [-9.57, 1.37, 37.68], [-4.32, 7.76, 37.55], [-1.64, 7.79, 37.49], [-1.37, 0.46, 36.94], [-12.5, 8.68, 36.8], [-5.7, 1.13, 36.4], [-10.82, 3.24, 36.31], [-8.19, 7.67, 36.13], [-6.54, 3.54, 36.05], [-10.12, 9.45, 35.81], [-2.69, 4.56, 35.74], [-13.96, 0.56, 35.48], [-0.78, 6.36, 35.4], [-3.41, 0.87, 35.23], [-13.12, 2.98, 35.15], [-5.07, 5.33, 34.75], [-8.79, 3.64, 34.59], [-9.08, 6.23, 34.06], [-11.75, 6.24, 33.99], [-2.15, 2.75, 33.87], [-3.78, 8.71, 33.58], [-10.16, 0.36, 33.38], [-1.37, 7.65, 33.13], [-14.41, 9.63, 32.98], [-4.38, 3.72, 32.75], [-11.98, 8.58, 32.74], [-7.53, 6.97, 32.13], [-6.19, 2.04, 32.1], [-11.94, 5.3, 31.5], [-4.4, 0.32, 31.49], [-14.39, 4.27, 31.26], [-1.32, 6.27, 31.1], [-10.11, 3.64, 30.87], [-3.74, 5.21, 30.65], [-2.16, 1.3, 30.35], [-11.73, 7.68, 30.24], [-9.06, 7.72, 30.21], [-8.64, 0.39, 29.61], [-5.0, 8.53, 29.52], [-12.94, 1.2, 28.61], [-3.36, 3.19, 28.95], [-0.68, 7.57, 28.93], [-14.01, 3.7, 28.7], [-2.62, 9.28, 28.57], [-10.06, 4.48, 28.41], [-6.39, 0.38, 28.12], [-8.04, 6.15, 28.37], [-10.39, 0.57, 27.65], [-5.55, 2.78, 27.63], [-12.44, 5.34, 27.31], [-1.35, 3.66, 27.25], [-1.51, 6.29, 26.57], [-4.25, 6.11, 26.62], [-9.5, 2.81, 26.41], [-10.88, 8.58, 26.03], [-2.56, 0.17, 26.08], [-8.63, 7.27, 26.01], [-6.91, 9.34, 25.71], [-12.04, 3.2, 25.77], [-4.48, 8.41, 25.48], [-13.63, 1.16, 25.94]], "relaxed_positions_A": [[-9.91, 9.87, 6.73], [-6.46, 8.21, 6.69], [-8.35, 6.42, 6.79], [-6.52, 3.41, 6.8], [-8.39, 1.6, 6.72], [-7.33, 7.23, 8.13], [-8.6, 8.68, 8.29], [-5.97, 5.93, 8.21], [-7.52, 2.61, 8.15], [-8.89, 3.9, 8.23], [-6.23, 1.17, 8.32], [-8.27, 6.36, 9.52], [-6.28, 8.28, 9.36], [-8.56, 1.55, 9.39], [-6.58, 3.49, 9.53], [-9.93, 9.88, 10.54], [-9.92, 4.94, 10.51], [-8.39, 8.39, 11.5], [-6.47, 6.47, 11.5], [-8.39, 3.44, 11.5], [-6.47, 1.52, 11.5], [-7.43, 7.43, 12.84], [-6.07, 8.78, 12.84], [-8.78, 6.07, 12.84], [-7.43, 2.48, 12.84], [-6.07, 3.83, 12.84], [-8.78, 1.12, 12.84], [-6.47, 6.47, 14.18], [-8.39, 8.39, 14.18], [-6.47, 1.52, 14.18], [-8.39, 3.44, 14.18], [-9.9, 0.0, 15.16], [-9.9, 4.95, 15.16], [-6.47, 8.39, 16.14], [-8.39, 6.47, 16.14], [-6.47, 3.44, 16.14], [-8.39, 1.52, 16.14], [-7.43, 7.43, 17.48], [-8.78, 8.78, 17.48], [-6.07, 6.07, 17.48], [-7.43, 2.48, 17.48], [-8.78, 3.83, 17.48], [-6.07, 1.12, 17.48], [-8.39, 6.4, 18.75], [-6.51, 8.4, 18.83], [-8.31, 1.57, 18.9], [-6.41, 3.48, 18.73], [-9.9, 0.04, 19.65], [-9.92, 5.03, 19.85], [-8.68, 8.2, 20.57], [-6.52, 6.46, 20.71], [-8.06, 3.68, 20.75], [-6.04, 1.88, 20.78], [-7.54, 7.52, 21.94], [-6.33, 8.97, 21.67], [-8.74, 6.04, 22.12], [-7.27, 2.54, 22.06], [-6.08, 4.03, 22.44], [-8.53, 1.18, 21.69], [-6.46, 6.84, 23.36], [-8.53, 8.5, 23.2], [-6.39, 1.63, 23.44], [-8.46, 3.29, 23.38], [-8.71, 5.21, 24.61], [-4.96, 9.87, 6.73], [-1.51, 8.21, 6.69], [-3.39, 6.42, 6.79], [-1.57, 3.41, 6.8], [-3.44, 1.6, 6.72], [-2.38, 7.23, 8.13], [-3.65, 8.68, 8.29], [-1.02, 5.93, 8.21], [-2.57, 2.61, 8.15], [-3.94, 3.9, 8.23], [-1.28, 1.17, 8.32], [-3.32, 6.36, 9.52], [-1.33, 8.28, 9.36], [-3.6, 1.55, 9.39], [-1.63, 3.49, 9.53], [-4.98, 9.88, 10.54], [-4.97, 4.94, 10.51], [-3.44, 8.39, 11.5], [-1.52, 6.47, 11.5], [-3.44, 3.44, 11.5], [-1.52, 1.52, 11.5], [-2.48, 7.43, 12.84], [-1.12, 8.78, 12.84], [-3.83, 6.07, 12.84], [-2.48, 2.48, 12.84], [-1.12, 3.83, 12.84], [-3.83, 1.12, 12.84], [-1.52, 6.47, 14.18], [-3.44, 8.39, 14.18], [-1.52, 1.52, 14.18], [-3.44, 3.44, 14.18], [-4.95, 0.0, 15.16], [-4.95, 4.95, 15.16], [-1.52, 8.39, 16.14], [-3.44, 6.47, 16.14], [-1.52, 3.44, 16.14], [-3.44, 1.52, 16.14], [-2.48, 7.43, 17.48], [-3.83, 8.78, 17.48], [-1.12, 6.07, 17.48], [-2.48, 2.48, 17.48], [-3.83, 3.83, 17.48], [-1.12, 1.12, 17.48], [-3.42, 6.49, 18.84], [-1.55, 8.39, 18.84], [-3.41, 1.51, 18.82], [-1.52, 3.43, 18.83], [-4.94, 0.01, 19.76], [-4.91, 4.87, 19.85], [-3.53, 8.4, 20.95], [-1.52, 6.58, 20.94], [-3.52, 3.23, 20.91], [-1.4, 1.41, 20.88], [-2.67, 7.3, 22.23], [-1.46, 8.67, 22.71], [-4.0, 5.97, 21.95], [-2.36, 2.42, 22.21], [-1.17, 3.88, 21.85], [-3.57, 0.97, 22.34], [-2.0, 6.21, 23.62], [-3.94, 8.09, 23.6], [-1.23, 1.76, 23.57], [-3.29, 3.39, 23.56], [-5.03, 4.91, 24.34], [-0.01, 9.87, 6.73], [-11.41, 8.21, 6.69], [-13.3, 6.42, 6.79], [-11.48, 3.41, 6.8], [-13.34, 1.6, 6.72], [-12.28, 7.23, 8.13], [-13.56, 8.68, 8.29], [-10.92, 5.93, 8.21], [-12.48, 2.61, 8.15], [-13.84, 3.9, 8.23], [-11.18, 1.17, 8.32], [-13.22, 6.36, 9.52], [-11.23, 8.28, 9.36], [-13.51, 1.55, 9.39], [-11.53, 3.49, 9.53], [-0.03, 9.88, 10.54], [-0.01, 4.94, 10.51], [-13.34, 8.39, 11.5], [-11.42, 6.47, 11.5], [-13.34, 3.44, 11.5], [-11.42, 1.52, 11.5], [-12.38, 7.43, 12.84], [-11.02, 8.78, 12.84], [-13.73, 6.07, 12.84], [-12.38, 2.48, 12.84], [-11.02, 3.83, 12.84], [-13.73, 1.12, 12.84], [-11.42, 6.47, 14.18], [-13.34, 8.39, 14.18], [-11.42, 1.52, 14.18], [-13.34, 3.44, 14.18], [0.0, 0.0, 15.16], [0.0, 4.95, 15.16], [-11.42, 8.39, 16.14], [-13.34, 6.47, 16.14], [-11.42, 3.44, 16.14], [-13.34, 1.52, 16.14], [-12.38, 7.43, 17.48], [-13.73, 8.78, 17.48], [-11.02, 6.07, 17.48], [-12.38, 2.48, 17.48], [-13.73, 3.83, 17.48], [-11.02, 1.12, 17.48], [-13.36, 6.46, 18.8], [-11.48, 8.36, 18.88], [-13.35, 1.55, 18.83], [-11.44, 3.39, 18.87], [-14.79, 9.84, 19.73], [-14.75, 4.87, 19.96], [-13.6, 8.32, 21.05], [-11.59, 6.4, 20.97], [-13.26, 3.37, 21.27], [-11.6, 1.21, 20.84], [-12.56, 7.32, 22.34], [-11.31, 8.73, 22.26], [-13.89, 5.96, 22.17], [-11.99, 2.36, 22.26], [-10.69, 3.65, 21.76], [-13.41, 1.31, 22.92], [-11.59, 6.37, 23.66], [-13.59, 8.13, 23.75], [-10.81, 1.56, 23.47], [-12.33, 3.59, 23.87], [-0.57, 8.38, 25.28], [-1.03, 6.16, 53.79], [-4.87, 5.78, 52.71], [-12.59, 1.44, 53.09], [-7.09, 4.54, 53.13], [-8.93, 6.21, 52.29], [-2.74, 4.2, 52.81], [-11.23, 5.41, 52.84], [-9.59, 1.46, 52.42], [-4.48, 8.22, 52.44], [-1.91, 7.91, 52.03], [-1.32, 0.54, 51.63], [-12.52, 8.76, 51.47], [-5.37, 1.6, 51.34], [-10.73, 3.42, 51.17], [-8.19, 7.98, 50.6], [-6.61, 3.69, 50.51], [-10.27, 9.73, 50.48], [-2.69, 4.83, 50.18], [-13.91, 0.56, 50.11], [-0.78, 6.59, 49.99], [-3.31, 1.01, 49.86], [-13.21, 3.06, 50.38], [-5.12, 5.59, 49.35], [-8.9, 3.85, 49.21], [-9.16, 6.45, 48.59], [-11.8, 6.41, 48.6], [-2.17, 2.94, 48.47], [-3.79, 8.9, 48.18], [-10.18, 0.55, 47.99], [-1.38, 7.84, 47.74], [-14.43, 9.82, 47.59], [-4.39, 3.91, 47.35], [-11.99, 8.77, 47.34], [-7.54, 7.17, 46.74], [-6.21, 2.23, 46.7], [-11.96, 5.5, 46.1], [-4.42, 0.51, 46.09], [-14.4, 4.47, 45.86], [-1.33, 6.46, 45.7], [-10.12, 3.83, 45.47], [-3.75, 5.4, 45.26], [-2.16, 1.46, 44.98], [-11.76, 7.85, 44.86], [-9.08, 7.88, 44.79], [-8.81, 0.55, 44.24], [-5.09, 8.77, 44.1], [-13.15, 1.22, 43.7], [-3.41, 3.33, 43.61], [-0.78, 7.76, 43.44], [-13.98, 3.63, 43.36], [-2.71, 9.54, 43.12], [-10.13, 4.65, 43.04], [-6.55, 0.65, 42.79], [-8.22, 6.45, 42.7], [-10.85, 0.96, 42.54], [-5.71, 3.07, 42.45], [-12.51, 5.42, 42.06], [-1.38, 3.73, 41.89], [-1.67, 6.32, 41.36], [-4.34, 6.33, 41.3], [-9.6, 2.84, 41.17], [-11.22, 8.8, 40.88], [-2.75, 0.45, 40.69], [-8.81, 7.74, 40.44], [-7.0, 9.72, 40.29], [-11.82, 3.81, 40.05], [-4.57, 8.67, 40.04], [-0.12, 7.06, 39.44], [-13.63, 2.13, 39.41], [-4.53, 5.39, 38.81], [-11.84, 0.41, 38.79], [-6.98, 4.36, 38.56], [-8.76, 6.36, 38.41], [-2.69, 3.73, 38.18], [-11.18, 5.3, 37.96], [-9.59, 1.35, 37.69], [-4.33, 7.75, 37.56], [-1.66, 7.78, 37.49], [-1.38, 0.45, 36.94], [-12.52, 8.66, 36.81], [-5.72, 1.11, 36.41], [-10.84, 3.23, 36.31], [-8.2, 7.65, 36.14], [-6.56, 3.53, 36.06], [-10.14, 9.44, 35.82], [-2.7, 4.55, 35.74], [-13.97, 0.54, 35.49], [-0.79, 6.34, 35.4], [-3.42, 0.86, 35.24], [-13.14, 2.97, 35.15], [-5.08, 5.32, 34.76], [-8.8, 3.63, 34.6], [-9.1, 6.22, 34.06], [-11.77, 6.23, 34.0], [-2.17, 2.73, 33.87], [-3.79, 8.7, 33.58], [-10.18, 0.34, 33.39], [-1.38, 7.64, 33.14], [-14.43, 9.61, 32.99], [-4.39, 3.71, 32.75], [-11.99, 8.57, 32.75], [-7.54, 6.96, 32.14], [-6.21, 2.03, 32.11], [-11.96, 5.29, 31.51], [-4.42, 0.31, 31.49], [-14.4, 4.26, 31.27], [-1.33, 6.25, 31.11], [-10.12, 3.63, 30.88], [-3.75, 5.19, 30.66], [-2.18, 1.26, 30.37], [-11.75, 7.66, 30.25], [-9.08, 7.7, 30.2], [-8.65, 0.37, 29.64], [-5.02, 8.51, 29.54], [-13.01, 1.16, 28.58], [-3.35, 3.17, 28.97], [-0.7, 7.55, 28.93], [-14.03, 3.68, 28.7], [-2.64, 9.25, 28.57], [-10.08, 4.47, 28.4], [-6.42, 0.34, 28.12], [-8.07, 6.14, 28.37], [-10.4, 0.56, 27.68], [-5.54, 2.73, 27.65], [-12.46, 5.3, 27.28], [-1.37, 3.65, 27.26], [-1.48, 6.3, 26.45], [-4.24, 6.08, 26.58], [-9.52, 2.77, 26.41], [-10.89, 8.56, 26.07], [-2.61, 0.19, 26.09], [-8.64, 7.23, 25.98], [-6.93, 9.32, 25.7], [-12.05, 3.16, 25.74], [-4.5, 8.39, 25.51], [-13.68, 1.14, 25.92]], "largest_force_eV_per_A": 0.036}, "notes_on_the_results": {"warnings": ["AgTaF₆'s bare levels, and so the dipole, are those of its partly filled plane, and may be far from a real surface's. So may the line-up, where the crystals hardly bond.", "The slab of Ga₇Te₁₀ carries a field, by which its levels are put 0.71 eV higher at the interface than in its middle. The values are less sure for that.", "Alone, the slab of Ga₇Te₁₀ has states deep in its gap, as a face that isn't fully reconstructed does. Its bare levels, the dipole and the work may therefore be far from a real surface's, and so may the line-up where the crystals hardly bond.", "The joined cell has next to no gap in r²SCAN, so the offsets depend on how the states there are filled.", "The joined cell has rearranged, moving an atom of Ag in AgTaF₆ by 3.6 Å and an atom of Te in Ga₇Te₁₀ by 1.4 Å, and another search could end elsewhere.", "Alone, the slab of AgTaF₆ has rearranged, moving an atom of F by 1.2 Å. Its bare levels are that slab's, and the work is measured against it.", "Alone, the slab of Ga₇Te₁₀ has rearranged, moving an atom of Ga by 1.3 Å. Its bare levels are that slab's, and the work is measured against it."]}, "run_times": ["structure search with the learned potential PET-MAD and D3 (328 atoms): 1,450 s on 16 vCPUs (AMD EPYC).", "r²SCAN+rVV10 potentials and edges of a bulk crystal in our DFT code, 2 runs (16 to 34 atoms): 7 to 32 s each on 16 vCPUs (AMD EPYC, Intel Xeon).", "HSE06 band edges of a bulk crystal in our DFT code (16 atoms): 9 s on 16 vCPUs (AMD EPYC).", "HSE06 band edges of a bulk crystal in our DFT code (34 atoms): 57 s on 60 vCPUs (AMD EPYC).", "r²SCAN+rVV10 relaxation of a slab in our DFT code (328 atoms): 1,329 s on 60 vCPUs (Intel Xeon).", "r²SCAN+rVV10 single point of a slab in our DFT code (328 atoms): 407 s on 60 vCPUs (Intel Xeon).", "r²SCAN+rVV10 relaxation of a slab in our DFT code, 2 runs (136 to 192 atoms): 187 to 390 s each on 16 vCPUs (AMD EPYC).", "r²SCAN+rVV10 single point of a slab in our DFT code, 2 runs (136 to 192 atoms): 110 to 151 s each on 16 vCPUs (AMD EPYC, Intel Xeon)."]}